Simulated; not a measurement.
{"formula": "CaNb2S4", "space_group": "Pbcm", "property": "effective masses", "method": {"name": "r²SCAN without spin–orbit coupling or phonons, as the bare bands' conductivity masses, averaged over each edge's carriers at 300 K", "program": "The DFT code and BoltzTraP2 26.3.1", "known_error": "In our tests against HSE06 with spin–orbit coupling, r²SCAN's mean masses were 8% off for the electrons of 12 semiconductors and 13% off for the holes of nine, which were mostly too light."}, "notes": ["A carrier's mass is the harmonic mean over directions.", "The distance to the next band is the least at one k-point, among the states within 0.1 eV of the edge.", "Coordinates of k are in the reciprocal axes of the conventional cell."], "values": {"electron_mass_mₑ": 0.75, "electron_masses_by_direction_mₑ": {"along b": 0.53, "along a": 0.92, "along c": 0.98}, "electron_density_of_states_mass_mₑ": 1.4, "effective_density_of_conduction_states_at_300_K_per_cm3": 4e+19, "conduction_bottom_at": "near k = (0, 0, 0.43)", "distance_to_the_next_conduction_band_eV": 0.0, "hole_mass_mₑ": 0.6, "hole_masses_by_direction_mₑ": {"along b": 0.45, "along a": 0.71, "along c": 0.74}, "hole_density_of_states_mass_mₑ": 0.6, "effective_density_of_valence_states_at_300_K_per_cm3": 1.2e+19, "valence_top_at": "Γ", "distance_to_the_next_valence_band_eV": 0.51}, "structure": {"cell": {"a": 5.851, "b": 14.197, "c": 6.751}, "sites": [["Ca", "4d", 0.1826, 0.0025, 0.25], ["Nb", "4c", 0.3366, 0.25, 0], ["Nb", "4d", 0.1689, 0.7499, 0.25], ["S", "4d", 0.4949, 0.6401, 0.25], ["S", "4d", 0.5025, 0.8601, 0.25], ["S", "8e", 0.0002, 0.1397, 0.5006]], "relaxed_in": "r²SCAN", "starting_structure": "a guess, made by putting other elements into another crystal's structure, and relaxing or resizing it with learned potentials"}, "ground_state": {"method": "r²SCAN", "program": "dft", "energy_above_hull_meV_per_atom": 0, "magnetic_order": "none"}, "notes_on_the_results": {"notes": ["The remaining notes are on the crystal's structure and ground state.", "At its size, the gap in r²SCAN is typically 20 to 40% too narrow, by our tests, and can be under half the real one."]}, "run_times": {"this_property": ["r²SCAN single point with band energies, 6 runs (28 atoms, 48 k-points): from 16 s (bands at 27 k-points) to 71 s (bands at 320 k-points) on 16 vCPUs (AMD EPYC), summing to 4.8 min.", "r²SCAN single point with band energies (28 atoms, 48 k-points, bands at 1 k-point): 20 s on 4 vCPUs (AMD EPYC).", "BoltzTraP2, band interpolation and Boltzmann transport (28 atoms, 7 bands, 521 irreducible k-points): 9 s on 4 vCPUs (AMD EPYC).", "Together these used 80 vCPU-minutes."]}}